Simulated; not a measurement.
{"formula": "Sc2Ni3Sn2", "space_group": "R3m", "property": "magnetic ground state among collinear orders", "method": {"name": "r²SCAN", "program": "dft", "known_error": "On metals of V to Ni other than oxides and halides in our tests, it told rightly whether a magnet has a net moment or is an antiferromagnet in 82 of 96, made strong magnets' net moments 14% too large on average, and gave moments to 13 of 22 that have no magnetic order. Its competing phases and elements may have used any of our builds. Put on one zero, their energies agreed within 0.13 meV per atom in nine of ten, but about one magnetic run in fifty ended in another state."}, "notes": ["The moments are spins alone, and a site's is that within a sphere whose radius is about 0.4 of its atom's shortest bond.", "A label such as Sc2 counts that element's sites, in the structure's order.", "The values with spin–orbit coupling rest on a further run, with no atom moved and the spins started along c. All the others leave it out.", "Plain r²SCAN's moments in the antiferromagnetic metals that we tested were about right where the measured ones are large, but 1 to 2 μB too high where those are about 2 μB or less. Plain r²SCAN also gives moments, small or large, to many metals that have no magnetic order."], "caution": "Some of these results are doubtful; see the notes after them.", "values": {"magnetic_order": "antiferromagnetic", "kind_of_order_is_decided_in_this_method": true, "net_moment_μB_per_formula_unit": 0.0, "site_moments_μB": {"Sc2": [0.03, -0.03], "Ni1": [0.15, -0.15], "Ni2": [0.22, -0.22], "Ni3": [0.5, -0.5], "Sn1": [0.03, -0.03]}, "with_spin_orbit": {"sizes_of_spin_moments_μB": {"Ni": {"from": 0.17, "to": 0.54}}}, "without_it_on_the_same_k_points": {"sizes_of_spin_moments_μB": {"Ni": {"from": 0.17, "to": 0.54}}}, "list_of_orders": [{"order": "the ground state's order (spins opposed in none of the Ni3–Ni3 pairs at 4.36 Å and all of the Ni2–Ni3 pairs at 5.42 Å)", "energy_meV_per_magnetic_atom": -6.9}, {"order": "parallel spins", "energy_meV_per_magnetic_atom": 0}, {"order": "spins opposed in 2/3 of the Ni3–Ni3 pairs at 4.36 Å (0.3 μB on only 1/3 of the Ni)", "energy_meV_per_magnetic_atom": 11.3}]}, "structure": {"cell": {"a": 4.364, "c": 21.285}, "sites": [["Sc", "3a", 0, 0, 0], ["Sc", "3a", 0, 0, 0.4914], ["Ni", "3a", 0, 0, 0.1234], ["Ni", "3a", 0, 0, 0.6182], ["Ni", "3a", 0, 0, 0.8726], ["Sn", "3a", 0, 0, 0.248], ["Sn", "3a", 0, 0, 0.7448]], "relaxed_in": "r²SCAN", "starting_structure": "a guess, made by putting other elements into another crystal's structure, and relaxing or resizing it with learned potentials"}, "ground_state": {"method": "r²SCAN", "program": "dft", "energy_above_hull_meV_per_atom": 1}, "notes_on_the_results": {"notes": ["By their coarse meshes of k-points, the list's energies can be several meV off.", "Spins are parallel out to 4.36 Å, and opposed in all of the Ni3–Ni3 pairs at 7.53 Å and in none at 7.56 Å. That leaves out the Ni atoms with smaller moments. The spins form alternating (001) layers, 7.1 Å apart. DFT often gives a metal weak moments that the real one lacks, so this one's may not be real.", "This is the lowest state found from 17 collinear starts. The list's distances and energies, per magnetic atom, are from rougher runs with fewer k-points, on the structure relaxed from parallel spins. With the full k-points, and relaxed only where that promised a gain, this state lies 5.8 meV per magnetic atom below parallel spins. Relaxing this order promised next to no gain, so its structure is the one to which the parallel start relaxed. The list leaves out further states, from +11.3 up. The atoms that count as magnetic here are 1/3 of the Ni."]}}